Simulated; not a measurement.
{"material": "Fd-3m Fe₃O₄(110) on F-43m InP(110)", "family": "metals on semiconductors and insulators", "design": {"substrate": "InP", "film": "Fe3O4", "fit": 1}, "method": "One abrupt interface between two stoichiometric slabs in vacuum, at 0 K, with the film strained to the substrate. Indices are on the axes of each space group's standard setting. Each crystal was relaxed beforehand in r²SCAN+rVV10 in VASP. The learned potential PET-MAD ranked its faces and endings, and with D3 chose the arrangement, and but for magnetic metals and some other magnets set the film's thinning and inner displacements and each slab's far face, which DFT holds as they are. r²SCAN+rVV10 in our DFT code (PAW, 480 eV, dipole correction) relaxed up to 6 Å on each side of the interface, and the same atoms of each slab alone, for up to three pairs of endings. The values are those of the pair with the highest work of separation less the cost of its two cuts, which is the potential's less what the bare slabs gain in DFT. Band edges are those of the unstrained bulk crystals in HSE06, plus any spin–orbit shift from r²SCAN in VASP, lined up by the atoms' potentials in each slab's middle, and followed to the interface along any field there.", "check_against_measurements": {"summary": "The barriers were compared with published measurements on 249 pairs, whatever face was measured and with a pair's two barriers related by its measured gap, and were 0.45 eV off for electrons and 0.53 for holes (root mean square), with the largest misses on wide gaps. Their differences between two substrates under one metal beat predicting none, though for electrons only narrowly without the gaps of over 5 eV, but those between two metals on one substrate didn't: they were 0.44 eV off against 0.38, though 70% of those measured at 0.2 eV or more had the right sign. The works were compared with those of 62 pairs, mostly from liquid drops on ceramics or glass and then raised by 28% (the median by which the solid metals' calculated surface energies exceed their liquids' measured surface tensions), and were 0.76 J/m² too high on average, most of all on nitrides, SiC and diamond, and their differences were worse than predicting none (1.04 against 0.54 J/m²). The dipole is unchecked. Where two metals' barriers were calculated to differ by 0.65 eV or more, the measured difference was typically a third of that, so a ranking of metals is the calculation's, and may not hold in real contacts. The 25 electron barriers that were calculated at 0.6 eV or less, with 1.5 eV or more for holes, were 0.5 eV too low on average. About a fifth of the library was added after this comparison: most of its magnets, ordered alloys and semimetals, every crystal of over 24 atoms, and those with Pr, Nd or a noble gas. Eleven electron barriers with those metals, seven of them Cr's, were then 0.77 eV off, or 0.43 without Cr on BN, which was 2.2 eV too low. Three more were stopped unfinished.", "properties": {"electron barrier": {"bar": "missed, with an error in a change of substrate of 0.63 eV, against a bar of 0.40 and 1.31 for predicting no change", "least_change_taken_as_resolved": "0.65 eV"}, "hole barrier": {"bar": "missed, with an error in a change of substrate of 0.80 eV, against a bar of 0.40 and 1.71 for predicting no change", "least_change_taken_as_resolved": "0.8 eV"}}, "failed": {"a barrier's change between two metals on one substrate": "an error of 0.44 eV, against a bar of 0.40 and 0.38 for predicting no change", "work of separation": "an error in a change of 1.04 J/m², against a bar of 0.45 and 0.54 for predicting no change"}}, "known_limit": "Against measurements of liquid metals on crystals with a gap, this method's works of separation did worse than predicting no change. They are those of ideal, clean faces, and can be many times the measured ones, above all on diamond, SiC and nitrides. Our DFT code often warns that a k-mesh, which is shifted off Γ, lacks the crystal's symmetry. For 107 bulk crystals with that warning, the HSE06 gaps were within 0.1 eV of VASP's. Its effect on the slabs is untested.", "warnings": ["r²SCAN often makes a magnetic metal's moments too large, as it may Fe₃O₄'s.", "Nothing tests how far the two crystals would react in time, or whether this interface could be grown. Other faces, endings or oxygen contents can give very different values."], "substrate": {"formula": "InP", "space_group": "F-43m", "lattice_lengths_A": [5.886, 5.886, 5.886], "face": "(110)", "cells_in_the_ending": 1, "outer_planes_before_relaxing": "InP, InP at 2.1 Å", "on_the_relaxed_bare_face": "each element's outermost atom lies at a depth of 0.0 Å for P and 0.7 Å for In", "hse06_gap_eV": 1.38, "r2scan_rvv10_gap_without_spin_orbit_coupling_eV": 1.06, "spin_orbit_coupling_included": true, "bare_ionisation_energy_eV": 5.62, "bare_electron_affinity_eV": 4.23}, "film": {"formula": "Fe3O4", "space_group": "Fd-3m", "lattice_lengths_A": [8.33, 8.33, 8.33], "face": "(110)", "cells_in_the_ending": 1, "outer_planes_before_relaxing": "Fe₂O₄, Fe₄O₄ at 1.5 Å, Fe₂O₄ at 3.0 Å", "on_the_relaxed_bare_face": "each element's outermost atom lies at a depth of 0.0 Å for O and 0.2 Å for Fe", "note": "The lattice lengths are the unstrained crystal's, and the bare levels the strained film's.", "bare_work_function_eV": 5.16}, "fit": "1 cell of Fe₃O₄(110) on 2 of InP(110), with [1-10] along [001], in 49.0 Å² and 100 atoms; the film is strained by −0.1% and −0.1% in the plane and +0.1% along its normal", "values": {"electron_barrier_eV": 0.79, "hole_barrier_eV": 0.59, "work_of_separation_J_per_m2": 1.09, "shortest_distance_across_A": 2.22, "interface_dipole_eV": 0.14}, "standard_errors": {}, "definitions": {"electron_barrier_eV": "The substrate's conduction edge less the Fermi level.", "hole_barrier_eV": "The Fermi level less the substrate's valence edge.", "work_of_separation_J_per_m2": "The energy to part the interface into two relaxed slabs, with the film still strained.", "shortest_distance_across_A": "The shortest distance between an atom of the substrate and one of the film.", "interface_dipole_eV": "How far joining raises the film's levels against the substrate's, from where a common vacuum level puts them."}, "search": ["the learned potential PET-MAD, with D3's dispersion, relaxed 30 placings of 3 pairs of endings, and has a work of separation of 1.50 J/m² for this one", "InP ends, before relaxing and in one cell of its face, in InP, InP at 2.1 Å", "Fe₃O₄ ends, before relaxing and in one cell of its face, in Fe₂O₄, Fe₄O₄ at 1.5 Å, Fe₂O₄ at 3.0 Å", "the potential has no spin, and was given V in place of Fe", "in the search, magnetic Fe₃O₄ kept its bulk's structure throughout"], "other_endings": ["in the same DFT with Fe₃O₄ ending in FeO₂, Fe₄O₄ at 1.5 Å, Fe₂O₄ at 3.0 Å (the cut goes through a plane of Fe₂O₄, and leaves it partly filled, with FeO₂), which ranks 0.03 J/m² behind: electron barrier 0.53 eV, hole barrier 0.85 eV, dipole +0.20 eV and work of separation 1.15 J/m², with a bare work function of 4.96 eV for Fe₃O₄ and O–In nearest across (its joined cell's furthest atom, of O, moved 0.59 Å)", "in the same DFT with Fe₃O₄ ending in Fe₄O₄, Fe₂O₄ at 1.5 Å, Fe₄O₄ at 2.9 Å, which ranks 0.05 J/m² behind: electron barrier −0.14 eV, hole barrier 1.52 eV, dipole +0.39 eV and work of separation 1.24 J/m², with a bare work function of 4.48 eV for Fe₃O₄ and O–In nearest across (its joined cell's furthest atom, of Fe, moved 0.44 Å; less sure, for charge in r²SCAN's own bands and a negative barrier)"], "bonding": "shortest distance across 2.22 Å (O–In, the film's atom first); contacts within 1.17 times their covalent radii and 0.7 Å of both atoms' shortest: O–In 4.1 per nm² at 2.22 Å, Fe–P 4.1 per nm² at 2.41–2.58 Å", "magnetism": ["bulk Fe₃O₄ is ferrimagnetic, with 3.8 µB on Fe (opposed) and 3.8 µB on Fe and 4.0 µB for each formula unit, which came lowest from 7 collinear starts in VASP's r²SCAN before it was relaxed, by 116 meV for each magnetic atom; longer and non-collinear orders weren't tried, and the real crystal's may differ", "in our DFT code's spheres, which differ from VASP's, its magnetic atoms nearest the interface have 3.4 µB on Fe, against 3.3 µB on Fe at the bare face; inside the slab they have 3.6 µB on Fe", "with spins started as in the bulk, the joined cell has 35.2 µB, and its parts 35.2"], "moments_of_the_structures_atoms_bohr_magnetons": [0.0, 0.0, 0.0, 0.0, 0.0, 0.0, 0.0, 0.0, 0.0, 0.0, 0.0, 0.0, 0.0, 0.0, 0.0, 0.0, 0.0, 0.01, 0.02, 0.01, 0.01, 0.06, 0.0, 0.0, 0.0, 0.0, 0.0, 0.0, 0.0, 0.0, 0.0, 0.0, 0.0, 0.0, 0.0, 0.0, 0.0, 0.0, 0.0, 0.01, 0.01, 0.01, 0.0, 0.06, -3.19, -3.19, 3.3, 3.3, 0.05, 0.05, 0.05, 0.05, 0.09, 0.08, 3.77, 3.77, 0.16, 0.16, -3.53, -3.53, 3.67, 3.67, 0.08, 0.08, 0.08, 0.08, 0.09, 0.09, 3.62, 3.64, 0.08, 0.08, -3.52, -3.53, 3.64, 3.63, 0.07, 0.07, 0.07, 0.07, 0.14, 0.11, 3.62, 3.55, 0.08, 0.06, -3.5, -3.34, 3.71, 3.72, 0.12, 0.08, 0.15, 0.12, 0.28, 0.41, 3.35, 3.38, -0.02, -0.03], "structure": {"cell_A": [[0.0, 5.886, 0.0], [-8.324, 0.0, 0.0], [0.0, 0.0, 48.0]], "symbols": "In P In P In P In P In P In P In P In P In P In P In P In P In P In P In P In P In P In P In P In P In P In P Fe Fe Fe Fe O O O O O O Fe Fe O O Fe Fe Fe Fe O O O O O O Fe Fe O O Fe Fe Fe Fe O O O O O O Fe Fe O O Fe Fe Fe Fe O O O O O O Fe Fe O O", "substrate_atoms": 44, "positions_from_the_learned_potential_A": [[-4.16, 5.47, 8.01], [-2.08, 4.23, 7.35], [-2.08, 2.93, 9.57], [-4.16, 1.47, 9.67], [-4.16, 5.87, 11.77], [-2.08, 4.38, 11.71], [-2.08, 2.94, 13.81], [-4.16, 1.47, 13.81], [-4.16, 0.0, 15.89], [-2.08, 4.41, 15.89], [-2.08, 2.94, 17.97], [-4.16, 1.47, 17.97], [-4.16, 0.0, 20.06], [-2.08, 4.41, 20.06], [-2.08, 2.94, 22.14], [-4.16, 1.47, 22.14], [-4.15, 5.88, 24.19], [-2.09, 4.39, 24.26], [-2.09, 2.95, 26.36], [-4.17, 1.48, 26.3], [-4.2, 5.67, 28.16], [-2.09, 4.32, 28.53], [-0.0, 5.47, 8.01], [-6.24, 4.23, 7.35], [-6.24, 2.93, 9.57], [-8.32, 1.47, 9.67], [-8.32, 5.87, 11.77], [-6.24, 4.38, 11.71], [-6.24, 2.94, 13.81], [0.0, 1.47, 13.81], [0.0, 0.0, 15.89], [-6.24, 4.41, 15.89], [-6.24, 2.94, 17.97], [0.0, 1.47, 17.97], [0.0, 0.0, 20.06], [-6.24, 4.41, 20.06], [-6.24, 2.94, 22.14], [0.0, 1.47, 22.14], [-0.03, 0.0, 24.19], [-6.25, 4.44, 24.19], [-6.25, 2.91, 26.2], [-0.01, 1.48, 26.3], [-8.29, 5.64, 28.12], [-6.24, 4.26, 28.31], [-3.14, 3.03, 40.65], [-5.23, 0.09, 40.65], [-0.02, 1.56, 40.65], [-0.02, 4.5, 40.65], [-6.31, 4.45, 40.65], [-2.06, 4.56, 40.65], [-6.31, 1.62, 40.65], [-2.06, 1.51, 40.65], [-8.31, 3.03, 39.23], [-0.06, 0.09, 39.23], [-2.1, 0.09, 39.17], [-6.27, 3.03, 39.17], [-4.22, 3.03, 39.12], [-4.15, 0.09, 39.12], [-7.31, 0.09, 37.7], [-1.06, 3.03, 37.7], [-4.18, 4.5, 37.7], [-4.18, 1.56, 37.7], [-2.14, 1.51, 37.7], [-6.23, 1.62, 37.7], [-2.14, 4.56, 37.7], [-6.23, 4.45, 37.7], [-4.15, 0.09, 36.28], [-4.22, 3.03, 36.28], [-6.27, 3.03, 36.23], [-2.1, 0.09, 36.23], [-0.06, 0.09, 36.17], [-8.31, 3.03, 36.17], [-3.14, 3.03, 34.75], [-5.23, 0.09, 34.75], [-0.02, 1.56, 34.75], [-0.02, 4.5, 34.75], [-6.31, 4.45, 34.75], [-2.06, 4.56, 34.75], [-6.31, 1.62, 34.75], [-2.06, 1.51, 34.75], [-8.31, 3.03, 33.33], [-0.06, 0.09, 33.33], [-2.1, 0.09, 33.28], [-6.27, 3.03, 33.28], [-4.22, 3.03, 33.22], [-4.15, 0.09, 33.22], [-7.31, 0.09, 31.81], [-1.06, 3.03, 31.81], [-4.18, 4.5, 31.81], [-4.18, 1.56, 31.81], [-2.14, 1.51, 31.81], [-6.23, 1.62, 31.81], [-2.14, 4.56, 31.81], [-6.23, 4.45, 31.81], [-4.15, 0.09, 30.39], [-4.22, 3.03, 30.39], [-6.27, 3.03, 30.33], [-2.1, 0.09, 30.33], [-0.06, 0.09, 30.28], [-8.31, 3.03, 30.28]], "relaxed_positions_A": [[-4.16, 5.47, 8.01], [-2.08, 4.23, 7.35], [-2.08, 2.93, 9.57], [-4.16, 1.47, 9.67], [-4.16, 5.87, 11.77], [-2.08, 4.38, 11.71], [-2.08, 2.94, 13.81], [-4.16, 1.47, 13.81], [-4.16, 0.0, 15.89], [-2.08, 4.41, 15.89], [-2.08, 2.94, 17.97], [-4.16, 1.47, 17.97], [-4.16, 0.0, 20.06], [-2.08, 4.41, 20.06], [-2.08, 2.94, 22.14], [-4.16, 1.47, 22.14], [-4.15, 5.89, 24.23], [-2.09, 4.4, 24.23], [-2.09, 2.96, 26.35], [-4.15, 1.46, 26.34], [-4.15, 5.62, 28.22], [-2.07, 4.26, 28.53], [-0.0, 5.47, 8.01], [-6.24, 4.23, 7.35], [-6.24, 2.93, 9.57], [-8.32, 1.47, 9.67], [-8.32, 5.87, 11.77], [-6.24, 4.38, 11.71], [-6.24, 2.94, 13.81], [0.0, 1.47, 13.81], [0.0, 0.0, 15.89], [-6.24, 4.41, 15.89], [-6.24, 2.94, 17.97], [0.0, 1.47, 17.97], [0.0, 0.0, 20.06], [-6.24, 4.41, 20.06], [-6.24, 2.94, 22.14], [0.0, 1.47, 22.14], [-0.01, -0.01, 24.21], [-6.24, 4.43, 24.2], [-6.23, 2.89, 26.23], [-0.01, 1.49, 26.29], [-8.33, 5.64, 28.13], [-6.26, 4.29, 28.32], [-3.18, 3.1, 40.67], [-5.26, 0.16, 40.67], [-0.06, 1.63, 40.67], [-0.06, 4.57, 40.67], [-6.34, 4.51, 40.67], [-2.1, 4.63, 40.67], [-6.34, 1.68, 40.67], [-2.1, 1.57, 40.67], [-8.35, 3.1, 39.25], [-0.1, 0.16, 39.25], [-2.14, 0.16, 39.19], [-6.3, 3.1, 39.19], [-4.26, 3.1, 39.14], [-4.18, 0.16, 39.14], [-7.34, 0.16, 37.72], [-1.1, 3.1, 37.72], [-4.22, 4.57, 37.72], [-4.22, 1.63, 37.72], [-2.18, 1.57, 37.72], [-6.26, 1.68, 37.72], [-2.18, 4.63, 37.72], [-6.26, 4.51, 37.72], [-4.18, 0.16, 36.3], [-4.26, 3.1, 36.3], [-6.3, 3.1, 36.25], [-2.14, 0.16, 36.25], [-0.1, 0.16, 36.19], [-8.35, 3.1, 36.19], [-3.18, 3.1, 34.76], [-5.23, 0.15, 34.73], [-0.04, 1.63, 34.79], [-0.04, 4.57, 34.78], [-6.32, 4.52, 34.8], [-2.1, 4.63, 34.81], [-6.32, 1.67, 34.8], [-2.1, 1.57, 34.8], [-8.3, 3.09, 33.43], [-0.1, 0.16, 33.37], [-2.13, 0.16, 33.3], [-6.26, 3.09, 33.3], [-4.26, 3.1, 33.24], [-4.15, 0.16, 33.2], [-7.36, 0.2, 31.79], [-1.07, 3.06, 31.84], [-4.21, 4.56, 31.75], [-4.19, 1.65, 31.69], [-2.19, 1.57, 31.86], [-6.21, 1.66, 31.83], [-2.19, 4.56, 31.93], [-6.23, 4.6, 31.86], [-3.93, 0.17, 30.39], [-4.45, 3.12, 30.51], [-6.46, 3.2, 30.45], [-1.93, 0.02, 30.51], [-0.1, 0.28, 30.29], [-8.24, 3.1, 30.51]], "largest_force_eV_per_A": 0.046}, "run_times": ["structure search with the learned potential PET-MAD and D3 (100 atoms): 148 s on 16 vCPUs (Intel Xeon).", "r²SCAN+rVV10 potentials and edges of a bulk crystal in our DFT code (2 atoms): 13 s on 16 vCPUs (Intel Xeon).", "HSE06 band edges of a bulk crystal in our DFT code (2 atoms): 19 s on 16 vCPUs (Intel Xeon).", "r²SCAN+rVV10 relaxation of a slab in our DFT code, 9 runs (44 to 100 atoms): 35 to 2,336 s each on 16 vCPUs (AMD EPYC, Intel Xeon).", "r²SCAN+rVV10 single point of a slab in our DFT code, 3 runs (100 atoms): 238 to 316 s each on 60 vCPUs (AMD EPYC, Intel Xeon).", "r²SCAN+rVV10 single point of a slab in our DFT code, 4 runs (44 to 56 atoms): 28 to 179 s each on 16 vCPUs (AMD EPYC)."]}